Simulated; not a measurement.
{"material": "Fm-3m CoSi₂(110) on P-43m Cu₃TaS₄(110)", "family": "metals on semiconductors and insulators", "design": {"substrate": "Cu3TaS4", "film": "CoSi2", "fit": 1}, "method": "One abrupt interface between two stoichiometric slabs in vacuum, at 0 K, with the film strained to the substrate. Indices are on the axes of each space group's standard setting. Each crystal was relaxed beforehand in r²SCAN+rVV10 in VASP. The learned potential PET-MAD ranked its faces and endings, and with D3 chose the arrangement, and but for magnetic metals and some other magnets set the film's thinning and inner displacements and each slab's far face, which DFT holds as they are. r²SCAN+rVV10 in our DFT code (PAW, 480 eV, dipole correction) relaxed up to 6 Å on each side of the interface, and the same atoms of each slab alone, for up to three pairs of endings. The values are those of the pair with the highest work of separation less the cost of its two cuts, which is the potential's less what the bare slabs gain in DFT. Band edges are those of the unstrained bulk crystals in HSE06, plus any spin–orbit shift from r²SCAN in VASP, lined up by the atoms' potentials in each slab's middle, and followed to the interface along any field there.", "check_against_measurements": {"summary": "The barriers were compared with published measurements on 249 pairs, whatever face was measured and with a pair's two barriers related by its measured gap, and were 0.45 eV off for electrons and 0.53 for holes (root mean square), with the largest misses on wide gaps. Their differences between two substrates under one metal beat predicting none, though for electrons only narrowly without the gaps of over 5 eV, but those between two metals on one substrate didn't: they were 0.44 eV off against 0.38, though 70% of those measured at 0.2 eV or more had the right sign. The works were compared with those of 62 pairs, mostly from liquid drops on ceramics or glass and then raised by 28% (the median by which the solid metals' calculated surface energies exceed their liquids' measured surface tensions), and were 0.76 J/m² too high on average, most of all on nitrides, SiC and diamond, and their differences were worse than predicting none (1.04 against 0.54 J/m²). The dipole is unchecked. Where two metals' barriers were calculated to differ by 0.65 eV or more, the measured difference was typically a third of that, so a ranking of metals is the calculation's, and may not hold in real contacts. The 25 electron barriers that were calculated at 0.6 eV or less, with 1.5 eV or more for holes, were 0.5 eV too low on average. About a fifth of the library was added after this comparison: most of its magnets, ordered alloys and semimetals, every crystal of over 24 atoms, and those with Pr, Nd or a noble gas. Eleven electron barriers with those metals, seven of them Cr's, were then 0.77 eV off, or 0.43 without Cr on BN, which was 2.2 eV too low. Three more were stopped unfinished.", "properties": {"electron barrier": {"bar": "missed, with an error in a change of substrate of 0.63 eV, against a bar of 0.40 and 1.31 for predicting no change", "least_change_taken_as_resolved": "0.65 eV"}, "hole barrier": {"bar": "missed, with an error in a change of substrate of 0.80 eV, against a bar of 0.40 and 1.71 for predicting no change", "least_change_taken_as_resolved": "0.8 eV"}}, "failed": {"a barrier's change between two metals on one substrate": "an error of 0.44 eV, against a bar of 0.40 and 0.38 for predicting no change", "work of separation": "an error in a change of 1.04 J/m², against a bar of 0.45 and 0.54 for predicting no change"}}, "known_limit": "Against measurements of liquid metals on crystals with a gap, this method's works of separation did worse than predicting no change. They are those of ideal, clean faces, and can be many times the measured ones, above all on diamond, SiC and nitrides.", "warnings": ["Nothing tests how far the two crystals would react in time, or whether this interface could be grown. Other faces, endings or oxygen contents can give very different values."], "caution": "Some of these results are doubtful; see the notes after them.", "substrate": {"formula": "Cu3TaS4", "space_group": "P-43m", "lattice_lengths_A": [5.448, 5.448, 5.448], "face": "(110)", "cells_in_the_ending": 1, "outer_planes_before_relaxing": "CuS, CuTaS₂ at 1.9 Å (the cut goes through a plane of Cu₂S₂, and leaves it partly filled, with CuS)", "on_the_relaxed_bare_face": "each element's outermost atom lies at a depth of 0.0 Å for S, 0.4 Å for Cu and 1.8 Å for Ta", "hse06_gap_eV": 2.85, "r2scan_rvv10_gap_without_spin_orbit_coupling_eV": 2.06, "spin_orbit_coupling_included": true, "bare_ionisation_energy_eV": 5.61, "bare_electron_affinity_eV": 2.77}, "film": {"formula": "CoSi2", "space_group": "Fm-3m", "lattice_lengths_A": [5.308, 5.308, 5.308], "face": "(110)", "cells_in_the_ending": 1, "outer_planes_before_relaxing": "CoSi₂, CoSi₂ at 1.9 Å", "on_the_relaxed_bare_face": "each element's outermost atom lies at a depth of 0.0 Å for Co and 0.1 Å for Si", "note": "The lattice lengths are the unstrained crystal's, and the bare levels the strained film's.", "bare_work_function_eV": 4.99}, "fit": "2 cells of CoSi₂(110) on 1 of Cu₃TaS₄(110), with [001] along [001], in 42.0 Å² and 82 atoms; the film is strained by +2.6% and +2.6% in the plane and −2.6% along its normal", "values": {"electron_barrier_eV": 1.42, "hole_barrier_eV": 1.43, "work_of_separation_J_per_m2": 1.2, "shortest_distance_across_A": 2.27, "interface_dipole_eV": 0.8}, "standard_errors": {}, "definitions": {"electron_barrier_eV": "The substrate's conduction edge less the Fermi level.", "hole_barrier_eV": "The Fermi level less the substrate's valence edge.", "work_of_separation_J_per_m2": "The energy to part the interface into two relaxed slabs, with the film still strained.", "shortest_distance_across_A": "The shortest distance between an atom of the substrate and one of the film.", "interface_dipole_eV": "How far joining raises the film's levels against the substrate's, from where a common vacuum level puts them."}, "search": ["the learned potential PET-MAD, with D3's dispersion, relaxed 32 placings, and has a work of separation of 1.25 J/m² for this one", "Cu₃TaS₄ ends, before relaxing and in one cell of its face, in CuS, CuTaS₂ at 1.9 Å (the cut goes through a plane of Cu₂S₂, and leaves it partly filled, with CuS)", "CoSi₂ ends, before relaxing and in one cell of its face, in CoSi₂, CoSi₂ at 1.9 Å"], "other_endings": [], "bonding": "shortest distance across 2.27 Å (Si–S, the film's atom first); contacts within 1.17 times their covalent radii and 0.7 Å of both atoms' shortest: Si–S 2.4 per nm² at 2.27 Å, Si–Cu 4.8 per nm² at 2.27–2.40 Å, Co–S 2.4 per nm² at 2.32 Å, Co–Cu 4.8 per nm² at 2.54–2.70 Å", "structure": {"cell_A": [[5.448, 0.0, 0.0], [0.0, 7.705, 0.0], [0.0, 0.0, 44.8]], "symbols": "Cu S Cu Ta S S S Cu Cu S Cu Ta S S S Cu Cu S Cu Ta S S S Cu Cu S Cu Ta S S S Cu Cu S Cu Ta S S S Cu Co Si Si Co Si Si Co Si Si Co Si Si Co Si Si Co Si Si Co Si Si Co Si Si Co Si Si Co Si Si Co Si Si Co Si Si Co Si Si Co Si Si", "substrate_atoms": 40, "positions_from_the_learned_potential_A": [[2.97, 6.0, 7.05], [4.17, 4.21, 6.6], [0.02, 3.92, 8.51], [2.74, 3.85, 8.41], [1.4, 5.8, 8.6], [1.37, 2.04, 8.45], [4.04, 3.8, 10.33], [2.65, 1.92, 10.37], [2.78, 5.72, 10.45], [4.05, 7.7, 10.45], [0.0, 0.0, 12.33], [2.72, 0.0, 12.33], [1.39, 1.89, 12.33], [1.39, 5.82, 12.33], [4.06, 0.0, 14.21], [2.72, 5.78, 14.25], [2.72, 1.93, 14.25], [4.06, 3.85, 14.29], [0.0, 3.85, 16.18], [2.72, 3.85, 16.18], [1.39, 5.74, 16.18], [1.39, 1.97, 16.18], [4.06, 3.85, 18.06], [2.72, 1.93, 18.1], [2.72, 5.78, 18.1], [4.06, 0.0, 18.14], [0.0, 0.0, 20.03], [2.72, 0.0, 20.03], [1.39, 1.89, 20.03], [1.39, 5.82, 20.03], [4.05, 0.0, 21.92], [2.75, 5.75, 21.92], [2.68, 1.93, 21.97], [3.99, 3.83, 22.02], [0.07, 3.79, 23.66], [2.74, 3.83, 23.97], [1.37, 5.73, 23.75], [1.43, 1.97, 23.88], [4.31, 3.69, 25.72], [2.56, 6.27, 25.54], [2.7, 4.23, 38.2], [3.92, 6.16, 38.17], [1.47, 6.16, 38.17], [5.42, 6.15, 36.46], [1.29, 4.23, 36.44], [4.11, 4.23, 36.45], [2.7, 4.22, 34.62], [4.02, 6.15, 34.61], [1.39, 6.15, 34.61], [5.43, 6.15, 32.8], [1.29, 4.23, 32.8], [4.11, 4.22, 32.8], [2.7, 4.22, 30.97], [4.01, 6.15, 31.0], [1.39, 6.15, 31.0], [5.41, 6.12, 29.15], [1.34, 4.22, 29.12], [4.08, 4.21, 29.15], [2.73, 4.27, 27.25], [3.96, 6.24, 27.47], [1.41, 6.18, 27.5], [2.7, 0.38, 38.2], [3.92, 2.3, 38.17], [1.47, 2.3, 38.17], [5.42, 2.3, 36.46], [1.29, 0.37, 36.44], [4.11, 0.37, 36.45], [2.7, 0.37, 34.62], [4.02, 2.3, 34.61], [1.39, 2.3, 34.61], [5.43, 2.3, 32.8], [1.29, 0.37, 32.8], [4.11, 0.37, 32.8], [2.7, 0.37, 30.99], [4.03, 2.3, 30.98], [1.38, 2.3, 30.98], [5.43, 2.31, 29.09], [1.3, 0.39, 29.18], [4.11, 0.36, 29.2], [2.7, 0.38, 27.4], [3.97, 2.22, 27.42], [1.49, 2.3, 27.41]], "relaxed_positions_A": [[2.97, 6.0, 7.05], [4.17, 4.21, 6.6], [0.02, 3.92, 8.51], [2.74, 3.85, 8.41], [1.4, 5.8, 8.6], [1.37, 2.04, 8.45], [4.04, 3.8, 10.33], [2.65, 1.92, 10.37], [2.78, 5.72, 10.45], [4.05, 7.7, 10.45], [0.0, 0.0, 12.33], [2.72, 0.0, 12.33], [1.39, 1.89, 12.33], [1.39, 5.82, 12.33], [4.06, 0.0, 14.21], [2.72, 5.78, 14.25], [2.72, 1.93, 14.25], [4.06, 3.85, 14.29], [0.0, 3.85, 16.18], [2.72, 3.85, 16.18], [1.39, 5.74, 16.18], [1.39, 1.97, 16.18], [4.06, 3.85, 18.06], [2.72, 1.93, 18.1], [2.72, 5.78, 18.1], [4.06, 0.0, 18.14], [0.0, 0.0, 20.03], [2.72, 0.0, 20.03], [1.39, 1.89, 20.03], [1.39, 5.82, 20.03], [4.06, 0.0, 21.91], [2.74, 5.74, 21.93], [2.71, 1.96, 21.96], [4.02, 3.85, 22.01], [0.07, 3.82, 23.66], [2.75, 3.86, 24.0], [1.37, 5.75, 23.75], [1.45, 2.01, 23.86], [4.36, 3.64, 25.71], [2.53, 6.32, 25.54], [2.68, 4.2, 38.24], [3.91, 6.12, 38.2], [1.45, 6.12, 38.2], [5.41, 6.12, 36.49], [1.28, 4.19, 36.48], [4.09, 4.19, 36.48], [2.68, 4.19, 34.65], [4.0, 6.12, 34.64], [1.37, 6.12, 34.64], [5.41, 6.12, 32.83], [1.28, 4.19, 32.83], [4.09, 4.19, 32.83], [2.68, 4.19, 30.99], [4.0, 6.11, 31.01], [1.37, 6.12, 31.01], [5.4, 6.1, 29.16], [1.35, 4.19, 29.13], [4.06, 4.18, 29.16], [2.74, 4.26, 27.25], [3.97, 6.23, 27.45], [1.39, 6.15, 27.5], [2.68, 0.34, 38.24], [3.91, 2.27, 38.2], [1.45, 2.27, 38.2], [5.41, 2.26, 36.49], [1.28, 0.34, 36.48], [4.09, 0.34, 36.48], [2.68, 0.34, 34.65], [4.0, 2.27, 34.64], [1.37, 2.27, 34.64], [5.41, 2.27, 32.83], [1.28, 0.34, 32.83], [4.09, 0.34, 32.83], [2.69, 0.34, 31.02], [4.02, 2.28, 30.99], [1.36, 2.27, 31.0], [5.43, 2.28, 29.1], [1.31, 0.35, 29.2], [4.08, 0.34, 29.22], [2.69, 0.35, 27.39], [3.97, 2.19, 27.42], [1.48, 2.28, 27.41]], "largest_force_eV_per_A": 0.043}, "notes_on_the_results": {"warnings": ["Cu₃TaS₄'s bare levels, and so the dipole, are those of its partly filled plane, and may be far from a real surface's. So may the line-up, where the crystals hardly bond.", "The crystals have begun to react or mix, and the values include that. These atoms have lost at least half of their shortest bonds to their own crystal, and are bonded to the other: 1 Cu of Cu₃TaS₄ (from S to Si)."]}, "run_times": ["structure search with the learned potential PET-MAD and D3 (82 atoms): 159 s on 16 vCPUs (AMD EPYC).", "r²SCAN+rVV10 potentials and edges of a bulk crystal in our DFT code (8 atoms): 9 s on 16 vCPUs (AMD EPYC).", "HSE06 band edges of a bulk crystal in our DFT code (8 atoms): 15 s on 16 vCPUs (AMD EPYC).", "r²SCAN+rVV10 relaxation of a slab in our DFT code, 3 runs (40 to 82 atoms): 48 to 188 s each on 16 vCPUs (AMD EPYC, Intel Xeon).", "r²SCAN+rVV10 single point of a slab in our DFT code, 3 runs (40 to 82 atoms): 19 to 148 s each on 16 vCPUs (AMD EPYC)."]}